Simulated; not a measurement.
{"series": "Single impacts of Ar at 15 eV on bare Ge(100), with buckled dimers (p(2×2)), along the normal", "what_changes": "the aim", "about": "These values are gathered from the members' own records, and the series may have further members that aren't given here. A pair of members is compared in the methods that have both. The methods disagree on it if two put it in opposite orders, each by more than any stated margin, and it's otherwise too close to tell if one is within that margin. Signs are counted likewise. A percentage is null where the mean size is within the margin. Agreement between methods doesn't show that they're right.", "quantities": [{"quantity": "the share of its energy that the projectile takes away, in %", "methods_and_checks": ["Each value is from one trajectory of a neutral atom into a slab at rest, by Born–Oppenheimer dynamics in VASP in the functional that is named. It hasn't been checked against measurements. The periodic cells are small, which can change what leaves and the damage. Such cells were tested against much larger ones with Ar, on a learned potential. Where either cell lost an atom off its top, both lost as many in about 70%. The counts of broken bonds differed by 28% of their mean. Bonds are judged by distance."], "members": [{"member": "a point 0.1 Å from the highest Ge atom", "note": "In r²SCAN: The Ar is reflected, and keeps 0.96 eV (6.4% of its energy). Nothing else leaves within 543 fs. Once relaxed, atoms of the slab that have moved by over 1 Å: 2 Ge (the deepest began 4.6 Å beneath the host's top), of which 1 took a like atom's place. The furthest move is 4.54 Å. Bonds between its remaining atoms that are broken: 5 Ge–Ge. New ones: 11 Ge–Ge (2.44 to 2.90 Å). Its own record lists a doubt.", "r²SCAN": 6.4}, {"member": "a point 0.1 Å from the middle of the widest gap between the top atoms", "note": "In r²SCAN: The Ar is reflected, and keeps 3.08 eV (20.5% of its energy). Nothing else leaves within 574 fs. No bond is left broken or new.", "r²SCAN": 20.5}, {"member": "point 1 of an evenly scattered sequence", "note": "In r²SCAN: The Ar is reflected, and keeps 3.91 eV (26.1% of its energy). Nothing else leaves within 549 fs. No bond is left broken or new.", "r²SCAN": 26.1}]}, {"quantity": "the projectile's greatest depth beneath the host's highest atom, in Å", "methods_and_checks": ["Each value is from one trajectory of a neutral atom into a slab at rest, by Born–Oppenheimer dynamics in VASP in the functional that is named. It hasn't been checked against measurements."], "members": [{"member": "a point 0.1 Å from the highest Ge atom", "note": "Its own record lists a doubt.", "r²SCAN": -1.39}, {"member": "a point 0.1 Å from the middle of the widest gap between the top atoms", "r²SCAN": 1.37}, {"member": "point 1 of an evenly scattered sequence", "r²SCAN": 0.99}]}, {"quantity": "the greatest kinetic energy of any of the slab's atoms, in eV", "methods_and_checks": ["Each value is from one trajectory of a neutral atom into a slab at rest, by Born–Oppenheimer dynamics in VASP in the functional that is named. It hasn't been checked against measurements."], "members": [{"member": "a point 0.1 Å from the highest Ge atom", "note": "Its own record lists a doubt.", "r²SCAN": 11.45}, {"member": "a point 0.1 Å from the middle of the widest gap between the top atoms", "r²SCAN": 4.37}, {"member": "point 1 of an evenly scattered sequence", "r²SCAN": 3.24}]}, {"quantity": "the potential energy at the step with the greatest force on the projectile, in eV", "methods_and_checks": ["Single points in VASP on structures from one r²SCAN trajectory for each member, counted from the slab at rest and the projectile far away. All the methods share those structures, and what an impact leaves is partly chance, so their agreement doesn't make a jump between members a trend. No such energy has been checked against a measurement."], "members": [{"member": "a point 0.1 Å from the highest Ge atom", "note": "Its own record lists a doubt.", "r²SCAN": 9.46, "r²SCAN+rVV10": 9.3, "PBEsol": 8.87, "RPBE": 9.88}, {"member": "a point 0.1 Å from the middle of the widest gap between the top atoms", "r²SCAN": 10.8, "r²SCAN+rVV10": 10.59, "PBEsol": 9.94, "RPBE": 11.36}, {"member": "point 1 of an evenly scattered sequence", "r²SCAN": 7.33, "r²SCAN+rVV10": 7.13, "PBEsol": 6.7, "RPBE": 7.82}], "agreement": {"margin": 0.2, "all methods": {"on_each_member's_sign": {"agree": 3, "disagree": 0}, "on_each_pair's_order": {"agree": 3, "disagree": 0}}, "r²SCAN+rVV10 against r²SCAN": {"on_each_member's_sign": {"agree": 3, "disagree": 0}, "on_each_pair's_order": {"agree": 3, "disagree": 0}, "mean_difference": -0.19, "mean_absolute_difference_as_percent_of_the_mean_size": 2.1, "mean_absolute_difference_in_changes_between_members_as_percent_of_their_mean_size": 1.4}, "PBEsol against r²SCAN": {"on_each_member's_sign": {"agree": 3, "disagree": 0}, "on_each_pair's_order": {"agree": 3, "disagree": 0}, "mean_difference": -0.693, "mean_absolute_difference_as_percent_of_the_mean_size": 7.5, "mean_absolute_difference_in_changes_between_members_as_percent_of_their_mean_size": 7.8}, "RPBE against r²SCAN": {"on_each_member's_sign": {"agree": 3, "disagree": 0}, "on_each_pair's_order": {"agree": 3, "disagree": 0}, "mean_difference": 0.49, "mean_absolute_difference_as_percent_of_the_mean_size": 5.3, "mean_absolute_difference_in_changes_between_members_as_percent_of_their_mean_size": 4.0}}}]}